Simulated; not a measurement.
{"material": "amorphous Al₅₂Si₄₈ oxide", "family": "silicate, aluminate and oxynitride glasses", "design": {"Al": 52, "Mg": 0, "Sr": 0, "La": 0, "Y": 0, "Sc": 0, "Ta": 0, "Ti": 0, "nitrogen": 0}, "nominal_atomic_percent": {"Al": 18.98, "Si": 17.52, "O": 63.5}, "method": "One small cell of this glass, which a learned potential quenched from the melt. r²SCAN in the DFT code relaxed the atoms without spin, in a cell whose volume the potential had set, and HSE06 was run on the result. A gap lies between a cell's highest filled and lowest empty levels at Γ, so tail and defect states count. The formation energy is from the elements' crystals and O₂ and N₂ molecules, with no correction. The quench is many orders of magnitude faster than any real melt's, and the glass has no hydrogen or pores, so a deposited film may be denser or lighter. This composition may crystallise or unmix when it is really melted.", "check_against_measurements": "None of these values has been checked against measurements.", "atoms_in_the_cell": {"Al": 16, "O": 52, "Si": 14}, "shows_crystalline_order": false, "formation_energy_ev_per_atom": -3.006, "r2scan_gap_ev": 4.673, "hse06_gap_ev": 5.803, "relaxation": {"converged": true, "steps": 6, "energy_change_ev": -0.077, "largest_force_left_ev_per_angstrom": 0.044}, "structure_from_the_learned_potential": {"cubic_cell_side_angstrom": 10.298, "positions_angstrom": {"Al": [[9.889, 7.53, 3.123], [8.315, 9.664, 4.853], [9.152, 8.536, 0.134], [2.299, 5.452, 9.657], [5.569, 3.624, 6.265], [6.047, 9.114, 9.938], [9.366, 0.354, 2.229], [6.543, 3.709, 9.333], [1.476, 5.678, 6.682], [1.612, 10.06, 0.989], [3.48, 3.497, 8.32], [3.416, 7.998, 7.567], [4.324, 4.596, 0.933], [9.671, 10.162, 7.641], [6.732, 6.489, 0.477], [7.124, 2.356, 4.289]], "O": [[1.179, 0.387, 2.638], [5.725, 5.064, 10.22], [0.632, 5.611, 9.919], [8.45, 1.065, 7.53], [3.342, 9.648, 7.897], [7.647, 7.226, 7.17], [6.622, 6.14, 2.179], [9.21, 9.16, 3.38], [8.763, 6.397, 3.789], [2.462, 4.955, 7.956], [3.252, 3.909, 10.02], [0.948, 0.347, 7.786], [6.139, 9.149, 8.205], [5.451, 0.215, 0.432], [5.099, 7.729, 0.269], [1.645, 4.347, 5.609], [1.161, 7.333, 3.84], [5.327, 2.711, 4.72], [9.394, 9.001, 6.232], [2.337, 7.31, 6.28], [6.03, 1.713, 2.686], [4.484, 4.961, 5.975], [9.789, 4.685, 1.779], [6.353, 6.008, 4.722], [7.734, 3.956, 3.385], [3.23, 6.039, 0.96], [2.269, 0.682, 10.007], [9.791, 7.259, 1.3], [9.358, 2.107, 2.081], [1.398, 1.647, 5.016], [9.471, 8.573, 8.624], [7.992, 3.581, 8.393], [6.799, 9.088, 5.519], [9.908, 2.986, 6.564], [2.624, 8.64, 1.148], [3.475, 1.324, 3.422], [5.006, 7.459, 6.629], [2.978, 1.977, 7.783], [7.282, 3.044, 6.02], [7.784, 0.26, 1.414], [2.982, 7.215, 9.122], [4.301, 3.719, 2.411], [10.234, 6.451, 7.012], [10.177, 3.544, 4.054], [5.267, 3.481, 8.004], [6.62, 2.547, 0.306], [8.237, 5.714, 10.184], [10.152, 9.818, 0.752], [2.506, 9.48, 4.634], [3.859, 7.108, 4.295], [8.205, 1.026, 4.386], [7.453, 8.161, 0.146]], "Si": [[0.693, 3.099, 5.35], [8.445, 2.655, 7.179], [9.214, 7.626, 7.235], [3.495, 7.557, 0.392], [2.423, 7.85, 4.657], [9.672, 5.727, 0.572], [6.458, 8.334, 6.882], [2.408, 0.598, 8.392], [2.104, 0.63, 3.964], [6.52, 1.19, 1.136], [9.307, 3.522, 2.745], [4.622, 2.412, 3.251], [7.377, 5.69, 3.493], [4.883, 6.345, 5.305]]}}, "structure_relaxed_by_dft": {"cubic_cell_side_angstrom": 10.298, "positions_angstrom": {"Al": [[9.883, 7.536, 3.113], [8.299, 9.657, 4.841], [9.153, 8.544, 0.126], [2.314, 5.431, 9.674], [5.58, 3.613, 6.288], [6.035, 9.142, 9.945], [9.368, 0.367, 2.203], [6.561, 3.708, 9.349], [1.46, 5.645, 6.693], [1.626, 10.078, 0.955], [3.474, 3.473, 8.339], [3.401, 7.986, 7.571], [4.35, 4.589, 0.937], [9.682, 10.154, 7.615], [6.745, 6.513, 0.454], [7.119, 2.356, 4.311]], "O": [[1.21, 0.378, 2.619], [5.738, 5.084, 10.205], [0.641, 5.59, 9.936], [8.446, 1.045, 7.539], [3.361, 9.635, 7.897], [7.631, 7.225, 7.182], [6.675, 6.15, 2.154], [9.214, 9.175, 3.365], [8.759, 6.427, 3.836], [2.442, 4.929, 7.971], [3.264, 3.894, 10.037], [0.97, 0.311, 7.72], [6.133, 9.158, 8.205], [5.435, 0.245, 0.435], [5.098, 7.739, 0.252], [1.646, 4.326, 5.607], [1.161, 7.349, 3.834], [5.331, 2.718, 4.739], [9.371, 8.978, 6.226], [2.321, 7.297, 6.281], [6.035, 1.69, 2.721], [4.494, 4.958, 5.977], [9.723, 4.717, 1.793], [6.341, 6.016, 4.698], [7.722, 3.957, 3.394], [3.247, 6.036, 0.964], [2.278, 0.693, 9.967], [9.784, 7.265, 1.292], [9.378, 2.121, 2.082], [1.363, 1.641, 4.985], [9.477, 8.566, 8.619], [8.014, 3.548, 8.425], [6.783, 9.077, 5.509], [9.932, 2.959, 6.6], [2.616, 8.64, 1.107], [3.471, 1.345, 3.433], [5.0, 7.454, 6.627], [2.981, 1.97, 7.742], [7.297, 3.045, 6.039], [7.784, 0.272, 1.412], [2.985, 7.186, 9.118], [4.345, 3.723, 2.427], [10.216, 6.424, 7.03], [10.133, 3.574, 4.086], [5.266, 3.473, 8.02], [6.595, 2.58, 0.353], [8.255, 5.764, 10.121], [10.158, 9.834, 0.73], [2.505, 9.487, 4.646], [3.846, 7.109, 4.296], [8.196, 1.028, 4.416], [7.45, 8.198, 0.145]], "Si": [[0.672, 3.088, 5.355], [8.461, 2.633, 7.204], [9.204, 7.615, 7.238], [3.497, 7.55, 0.385], [2.412, 7.857, 4.663], [9.665, 5.736, 0.557], [6.449, 8.339, 6.887], [2.418, 0.589, 8.358], [2.105, 0.635, 3.955], [6.514, 1.199, 1.151], [9.3, 3.527, 2.755], [4.64, 2.413, 3.267], [7.386, 5.698, 3.489], [4.878, 6.34, 5.298]]}}, "run_times": ["a learned potential's quench at 7 K/ps in LAMMPS, 4 melts to a run, 4 runs (400 atoms): 4,923 to 5,080 s each on 4 vCPUs (AMD EPYC).", "a learned potential's quench of 6 small cells in LAMMPS (82 atoms): 286 s on 4 vCPUs (AMD EPYC).", "r²SCAN relaxation, 6 runs (77 to 82 atoms): 20 to 50 s each on 16 vCPUs (AMD EPYC, Intel Xeon).", "r²SCAN single point, 6 runs (77 to 82 atoms): 5 to 10 s each on 16 vCPUs (AMD EPYC).", "HSE06 single point, 6 runs (77 to 82 atoms): 12 to 30 s each on 16 vCPUs (AMD EPYC, Intel Xeon)."]}